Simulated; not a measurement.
{"series": "Adsorption of the hydrides of Ge, As, Se and Br on hydroxylated monoclinic HfO₂(001), with 7.6 bridging OH per nm²", "what_changes": "the element", "about": "These values are gathered from the members' own records, and the series may have further members that aren't given here. A pair of members is compared in the methods that have both. The methods disagree on it if two put it in opposite orders, each by more than any stated margin, and it's otherwise too close to tell if one is within that margin. Signs are counted likewise. A percentage is null where the mean size is within the margin. Agreement between methods doesn't show that they're right.", "quantities": [{"quantity": "adsorption energy, in eV", "methods_and_checks": ["Plane-wave PAW DFT, with one adsorbate in a periodic slab's cell. A learned potential proposed the poses, r²SCAN+rVV10 relaxed the best, and the other functionals took its lowest structure, which they relaxed again on metals and left as it was elsewhere, so another form may be lower in them. Each value is for the lowest structure found in which the adsorbate stays whole, counted from the clean slab and the free adsorbate, and is negative for binding. A member that reacted in every start, or in effect in its lowest structure, is missing. Reactions weren't searched for and no barrier was calculated, so a member with no remark on a lower product may be only metastable too. Members can also differ in their cell, as each one's coverage shows, and unlike surfaces in their slab's thickness and in how fully they're ended."], "members": [{"member": "GeH4", "note": "0.9 per nm²; H partly bonded to the surface's Hf at 2.70 Å; its class is unchecked against measurements", "r²SCAN+rVV10": -0.34, "rev-vdW-DF2": -0.26, "RPBE-D3": -0.33, "HSE06-D3": -0.41, "ωB97M-V": -0.37}, {"member": "AsH3", "note": "0.9 per nm²; As bonded to the surface's Hf at 3.06 Å; its class is unchecked against measurements", "r²SCAN+rVV10": -0.48, "rev-vdW-DF2": -0.36, "RPBE-D3": -0.35, "HSE06-D3": -0.58, "ωB97M-V": -0.5}, {"member": "HBr", "note": "0.9 per nm²; hydrogen-bonded; the search also met a lower product of a reaction, at -1.71 eV in r²SCAN+rVV10; its class is unchecked against measurements", "r²SCAN+rVV10": -0.4, "rev-vdW-DF2": -0.34, "RPBE-D3": -0.39, "HSE06-D3": -0.44, "ωB97M-V": -0.36}], "agreement": {"margin": 0.05, "all methods": {"on_each_member's_sign": {"agree": 3, "disagree": 0}, "on_each_pair's_order": {"agree": 0, "disagree": 0, "too_close_to_tell": 3}}, "rev-vdW-DF2 against r²SCAN+rVV10": {"on_each_member's_sign": {"agree": 3, "disagree": 0}, "on_each_pair's_order": {"agree": 2, "disagree": 0, "too_close_to_tell": 1}, "mean_difference": 0.0867, "mean_absolute_difference_as_percent_of_the_mean_size": 21.3, "mean_absolute_difference_in_changes_between_members_as_percent_of_their_mean_size": 42.9}, "RPBE-D3 against r²SCAN+rVV10": {"on_each_member's_sign": {"agree": 3, "disagree": 0}, "on_each_pair's_order": {"agree": 1, "disagree": 0, "too_close_to_tell": 2}, "mean_difference": 0.05, "mean_absolute_difference_as_percent_of_the_mean_size": 12.3, "mean_absolute_difference_in_changes_between_members_as_percent_of_their_mean_size": 85.7}, "HSE06-D3 against r²SCAN+rVV10": {"on_each_member's_sign": {"agree": 3, "disagree": 0}, "on_each_pair's_order": {"agree": 2, "disagree": 0, "too_close_to_tell": 1}, "mean_difference": -0.07, "mean_absolute_difference_as_percent_of_the_mean_size": 17.2, "mean_absolute_difference_in_changes_between_members_as_percent_of_their_mean_size": 42.9}, "ωB97M-V against r²SCAN+rVV10": {"on_each_member's_sign": {"agree": 3, "disagree": 0}, "on_each_pair's_order": {"agree": 2, "disagree": 0, "too_close_to_tell": 1}, "mean_difference": -0.00333, "mean_absolute_difference_as_percent_of_the_mean_size": 7.4, "mean_absolute_difference_in_changes_between_members_as_percent_of_their_mean_size": 50.0}}}]}